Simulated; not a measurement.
{"material": "Fm-3m ThSe(100) on P2₁3 RuSi(100)", "family": "metals on semiconductors and insulators", "design": {"substrate": "RuSi", "film": "ThSe", "fit": 1}, "method": "One abrupt interface between two stoichiometric slabs in vacuum, at 0 K, with the film strained to the substrate. Indices are on the axes of each space group's standard setting. Each crystal was relaxed beforehand in r²SCAN+rVV10 in VASP. The learned potential PET-MAD ranked its faces and endings, and with D3 chose the arrangement, and but for magnetic metals and some other magnets set the film's thinning and inner displacements and each slab's far face, which DFT holds as they are. r²SCAN+rVV10 in our DFT code (PAW, 480 eV, dipole correction) relaxed up to 6 Å on each side of the interface, and the same atoms of each slab alone, for up to three pairs of endings. The values are those of the pair with the highest work of separation less the cost of its two cuts, which is the potential's less what the bare slabs gain in DFT. Band edges are those of the unstrained bulk crystals in HSE06, plus any spin–orbit shift from r²SCAN in VASP, lined up by the atoms' potentials in each slab's middle, and followed to the interface along any field there.", "check_against_measurements": {"summary": "The barriers were compared with published measurements on 249 pairs, whatever face was measured and with a pair's two barriers related by its measured gap, and were 0.45 eV off for electrons and 0.53 for holes (root mean square), with the largest misses on wide gaps. Their differences between two substrates under one metal beat predicting none, though for electrons only narrowly without the gaps of over 5 eV, but those between two metals on one substrate didn't: they were 0.44 eV off against 0.38, though 70% of those measured at 0.2 eV or more had the right sign. The works were compared with those of 62 pairs, mostly from liquid drops on ceramics or glass and then raised by 28% (the median by which the solid metals' calculated surface energies exceed their liquids' measured surface tensions), and were 0.76 J/m² too high on average, most of all on nitrides, SiC and diamond, and their differences were worse than predicting none (1.04 against 0.54 J/m²). The dipole is unchecked. Where two metals' barriers were calculated to differ by 0.65 eV or more, the measured difference was typically a third of that, so a ranking of metals is the calculation's, and may not hold in real contacts. The 25 electron barriers that were calculated at 0.6 eV or less, with 1.5 eV or more for holes, were 0.5 eV too low on average. About a fifth of the library was added after this comparison: most of its magnets, ordered alloys and semimetals, every crystal of over 24 atoms, and those with Pr, Nd or a noble gas. Eleven electron barriers with those metals, seven of them Cr's, were then 0.77 eV off, or 0.43 without Cr on BN, which was 2.2 eV too low. Three more were stopped unfinished.", "properties": {"electron barrier": {"bar": "missed, with an error in a change of substrate of 0.63 eV, against a bar of 0.40 and 1.31 for predicting no change", "least_change_taken_as_resolved": "0.65 eV"}, "hole barrier": {"bar": "missed, with an error in a change of substrate of 0.80 eV, against a bar of 0.40 and 1.71 for predicting no change", "least_change_taken_as_resolved": "0.8 eV"}}, "failed": {"a barrier's change between two metals on one substrate": "an error of 0.44 eV, against a bar of 0.40 and 0.38 for predicting no change", "work of separation": "an error in a change of 1.04 J/m², against a bar of 0.45 and 0.54 for predicting no change"}}, "known_limit": "Against measurements of liquid metals on crystals with a gap, this method's works of separation did worse than predicting no change. They are those of ideal, clean faces, and can be many times the measured ones, above all on diamond, SiC and nitrides.", "warnings": ["Nothing tests how far the two crystals would react in time, or whether this interface could be grown. Other faces, endings or oxygen contents can give very different values."], "caution": "Some of these results are doubtful; see the notes after them.", "substrate": {"formula": "RuSi", "space_group": "P2_13", "lattice_lengths_A": [4.701, 4.701, 4.701], "face": "(100)", "cells_in_the_ending": 1, "outer_planes_before_relaxing": "RuSi, RuSi at 1.1 Å, RuSi at 2.4 Å", "on_the_relaxed_bare_face": "each element's outermost atom lies at a depth of 0.0 Å for Ru and 0.0 Å for Si", "hse06_gap_eV": 0.7, "r2scan_rvv10_gap_without_spin_orbit_coupling_eV": 0.3, "spin_orbit_coupling_included": true, "bare_ionisation_energy_eV": 4.97, "bare_electron_affinity_eV": 4.27}, "film": {"formula": "ThSe", "space_group": "Fm-3m", "lattice_lengths_A": [5.926, 5.926, 5.926], "face": "(100)", "cells_in_the_ending": 1, "outer_planes_before_relaxing": "ThSe, ThSe at 3.0 Å", "on_the_relaxed_bare_face": "each element's outermost atom lies at a depth of 0.0 Å for Se and 0.6 Å for Th", "note": "The lattice lengths are the unstrained crystal's, and the bare levels the strained film's.", "bare_work_function_eV": 2.7}, "fit": "5 cells of ThSe(100) on 4 of RuSi(100), with [031] along [010], in 88.4 Å² and 200 atoms; the film is strained by +0.3% and +0.3% in the plane and +0.1% along its normal", "values": {"electron_barrier_eV": 0.42, "hole_barrier_eV": 0.28, "work_of_separation_J_per_m2": 2.45, "shortest_distance_across_A": 2.41, "interface_dipole_eV": -1.99}, "standard_errors": {"electron_barrier_eV": 0.2, "hole_barrier_eV": 0.2, "interface_dipole_eV": 0.2}, "definitions": {"electron_barrier_eV": "The substrate's conduction edge less the Fermi level.", "hole_barrier_eV": "The Fermi level less the substrate's valence edge.", "work_of_separation_J_per_m2": "The energy to part the interface into two relaxed slabs, with the film still strained.", "shortest_distance_across_A": "The shortest distance between an atom of the substrate and one of the film.", "interface_dipole_eV": "How far joining raises the film's levels against the substrate's, from where a common vacuum level puts them.", "standard_errors": "Rough allowances for tied endings, a field in a slab, charge in r²SCAN's bands or a semimetal's gap on the k-mesh. They aren't statistical, and leave out the method's own error."}, "search": ["the learned potential PET-MAD, with D3's dispersion, relaxed 32 placings, and has a work of separation of 2.52 J/m² for this one", "RuSi ends, before relaxing and in one cell of its face, in RuSi, RuSi at 1.1 Å, RuSi at 2.4 Å", "ThSe ends, before relaxing and in one cell of its face, in ThSe, ThSe at 3.0 Å"], "other_endings": [], "bonding": "shortest distance across 2.41 Å (Th–Ru, the film's atom first); contacts within 1.17 times their covalent radii and 0.7 Å of both atoms' shortest: Th–Ru 6.8 per nm² at 2.41–3.16 Å, Se–Ru 1.1 per nm² at 2.56 Å, Th–Si 7.9 per nm² at 2.94–3.51 Å", "structure": {"cell_A": [[9.402, 0.0, 0.0], [0.0, 9.402, 0.0], [0.0, 0.0, 48.0]], "symbols": "Ru Si Si Ru Ru Si Si Ru Ru Si Si Ru Ru Si Si Ru Ru Si Si Ru Ru Si Si Ru Ru Si Si Ru Ru Si Si Ru Ru Si Si Ru Ru Si Si Ru Ru Si Si Ru Ru Si Si Ru Ru Si Si Ru Ru Si Si Ru Ru Si Si Ru Ru Si Si Ru Ru Si Si Ru Ru Si Si Ru Ru Si Si Ru Ru Si Si Ru Ru Si Si Ru Ru Si Si Ru Ru Si Si Ru Ru Si Si Ru Ru Si Si Ru Ru Si Si Ru Ru Si Si Ru Ru Si Si Ru Ru Si Si Ru Ru Si Si Ru Ru Si Si Ru Ru Si Si Ru Ru Si Si Ru Ru Si Si Ru Ru Si Si Ru Ru Si Si Ru Ru Si Si Ru Ru Si Si Ru Ru Si Si Ru Ru Si Si Ru Th Se Th Se Th Se Th Se Th Se Th Se Th Se Th Se Th Se Th Se Th Se Th Se Th Se Th Se Th Se Th Se Th Se Th Se Th Se Th Se", "substrate_atoms": 160, "positions_from_the_learned_potential_A": [[0.49, 2.01, 7.03], [2.88, 2.8, 7.06], [0.42, 4.34, 7.75], [2.85, 0.48, 7.91], [1.84, 2.91, 9.24], [4.28, 1.94, 9.25], [1.95, 0.43, 10.12], [4.15, 4.15, 10.26], [0.55, 1.79, 11.48], [2.77, 2.77, 11.63], [0.41, 4.29, 12.45], [2.92, 0.56, 12.6], [1.79, 2.92, 13.83], [4.29, 1.94, 13.98], [1.94, 0.41, 14.8], [4.14, 4.14, 14.96], [0.56, 1.79, 16.18], [2.76, 2.76, 16.33], [0.41, 4.29, 17.15], [2.92, 0.56, 17.31], [1.79, 2.92, 18.53], [4.29, 1.94, 18.68], [1.94, 0.41, 19.5], [4.14, 4.14, 19.66], [0.56, 1.79, 20.88], [2.76, 2.76, 21.03], [0.41, 4.29, 21.86], [2.92, 0.56, 22.01], [1.79, 2.92, 23.23], [4.29, 1.94, 23.38], [1.93, 0.42, 24.2], [4.15, 4.15, 24.34], [0.55, 1.81, 25.59], [2.76, 2.77, 25.71], [0.44, 4.23, 26.51], [2.85, 0.54, 26.59], [1.88, 2.81, 27.96], [4.24, 2.0, 28.0], [1.74, 0.47, 28.76], [4.14, 4.33, 29.14], [0.49, 6.71, 7.03], [2.88, 7.5, 7.06], [0.42, 9.04, 7.75], [2.85, 5.18, 7.91], [1.84, 7.62, 9.24], [4.28, 6.64, 9.25], [1.95, 5.13, 10.12], [4.15, 8.85, 10.26], [0.55, 6.49, 11.48], [2.77, 7.47, 11.63], [0.41, 8.99, 12.45], [2.92, 5.27, 12.6], [1.79, 7.62, 13.83], [4.29, 6.64, 13.98], [1.94, 5.11, 14.8], [4.14, 8.84, 14.96], [0.56, 6.49, 16.18], [2.76, 7.46, 16.33], [0.41, 8.99, 17.15], [2.92, 5.27, 17.31], [1.79, 7.62, 18.53], [4.29, 6.64, 18.68], [1.94, 5.11, 19.5], [4.14, 8.84, 19.66], [0.56, 6.49, 20.88], [2.76, 7.46, 21.03], [0.41, 8.99, 21.86], [2.92, 5.27, 22.01], [1.79, 7.62, 23.23], [4.29, 6.64, 23.38], [1.94, 5.12, 24.19], [4.15, 8.83, 24.34], [0.57, 6.47, 25.57], [2.76, 7.47, 25.73], [0.43, 8.95, 26.51], [2.94, 5.25, 26.65], [1.78, 7.55, 27.94], [4.17, 6.63, 28.18], [1.79, 5.19, 28.66], [4.14, 9.02, 28.91], [5.19, 2.01, 7.03], [7.59, 2.8, 7.06], [5.12, 4.34, 7.75], [7.55, 0.48, 7.91], [6.54, 2.91, 9.24], [8.98, 1.94, 9.25], [6.65, 0.43, 10.12], [8.85, 4.15, 10.26], [5.25, 1.79, 11.48], [7.47, 2.77, 11.63], [5.11, 4.29, 12.45], [7.62, 0.56, 12.6], [6.49, 2.92, 13.83], [8.99, 1.94, 13.98], [6.64, 0.41, 14.8], [8.84, 4.14, 14.96], [5.27, 1.79, 16.18], [7.46, 2.76, 16.33], [5.11, 4.29, 17.15], [7.62, 0.56, 17.31], [6.49, 2.92, 18.53], [8.99, 1.94, 18.68], [6.64, 0.41, 19.5], [8.84, 4.14, 19.66], [5.27, 1.79, 20.88], [7.46, 2.76, 21.03], [5.11, 4.29, 21.86], [7.62, 0.56, 22.01], [6.49, 2.92, 23.23], [8.99, 1.94, 23.38], [6.63, 0.42, 24.21], [8.83, 4.14, 24.34], [5.23, 1.82, 25.58], [7.46, 2.77, 25.71], [5.14, 4.28, 26.56], [7.57, 0.56, 26.62], [6.5, 2.82, 27.97], [9.03, 1.91, 28.11], [6.47, 0.47, 28.78], [8.92, 4.23, 28.88], [5.19, 6.71, 7.03], [7.59, 7.5, 7.06], [5.12, 9.04, 7.75], [7.55, 5.18, 7.91], [6.54, 7.62, 9.24], [8.98, 6.64, 9.25], [6.65, 5.13, 10.12], [8.85, 8.85, 10.26], [5.25, 6.49, 11.48], [7.47, 7.47, 11.63], [5.11, 8.99, 12.45], [7.62, 5.27, 12.6], [6.49, 7.62, 13.83], [8.99, 6.64, 13.98], [6.64, 5.11, 14.8], [8.84, 8.84, 14.96], [5.27, 6.49, 16.18], [7.46, 7.46, 16.33], [5.11, 8.99, 17.15], [7.62, 5.27, 17.31], [6.49, 7.62, 18.53], [8.99, 6.64, 18.68], [6.64, 5.11, 19.5], [8.84, 8.84, 19.66], [5.27, 6.49, 20.88], [7.46, 7.46, 21.03], [5.11, 8.99, 21.86], [7.62, 5.27, 22.01], [6.49, 7.62, 23.23], [8.99, 6.64, 23.38], [6.63, 5.12, 24.2], [8.85, 8.84, 24.33], [5.27, 6.51, 25.58], [7.47, 7.49, 25.71], [5.12, 8.99, 26.54], [7.59, 5.28, 26.63], [6.47, 7.54, 27.98], [8.94, 6.66, 28.18], [6.5, 5.16, 28.71], [8.8, 8.99, 28.95], [0.92, 2.23, 40.38], [1.85, 5.05, 40.97], [1.85, 5.1, 37.88], [0.9, 2.28, 37.53], [0.92, 2.3, 34.7], [1.85, 5.1, 34.66], [1.82, 5.0, 31.47], [0.95, 2.18, 31.78], [2.8, 7.87, 40.38], [3.73, 1.29, 40.97], [3.73, 1.34, 37.88], [2.78, 7.92, 37.53], [2.78, 7.9, 34.66], [3.72, 1.32, 34.57], [3.76, 1.38, 30.9], [2.9, 7.81, 31.72], [6.56, 0.35, 40.38], [7.5, 3.17, 40.97], [7.49, 3.22, 37.88], [6.55, 0.4, 37.53], [6.53, 0.42, 34.73], [7.47, 3.23, 34.59], [7.59, 3.15, 30.79], [6.55, 0.42, 31.87], [8.44, 5.99, 40.38], [9.38, 8.81, 40.97], [9.37, 8.86, 37.88], [8.43, 6.04, 37.53], [8.45, 6.04, 34.68], [9.35, 8.88, 34.65], [0.08, 8.78, 31.33], [8.35, 6.04, 31.77], [4.68, 4.11, 40.38], [5.62, 6.93, 40.97], [5.61, 6.98, 37.88], [4.67, 4.16, 37.53], [4.64, 4.15, 34.62], [5.62, 6.98, 34.58], [5.67, 7.1, 30.8], [4.77, 4.26, 31.61]], "relaxed_positions_A": [[0.49, 2.01, 7.03], [2.88, 2.8, 7.06], [0.42, 4.34, 7.75], [2.85, 0.48, 7.91], [1.84, 2.91, 9.24], [4.28, 1.94, 9.25], [1.95, 0.43, 10.12], [4.15, 4.15, 10.26], [0.55, 1.79, 11.48], [2.77, 2.77, 11.63], [0.41, 4.29, 12.45], [2.92, 0.56, 12.6], [1.79, 2.92, 13.83], [4.29, 1.94, 13.98], [1.94, 0.41, 14.8], [4.14, 4.14, 14.96], [0.56, 1.79, 16.18], [2.76, 2.76, 16.33], [0.41, 4.29, 17.15], [2.92, 0.56, 17.31], [1.79, 2.92, 18.53], [4.29, 1.94, 18.68], [1.94, 0.41, 19.5], [4.14, 4.14, 19.66], [0.56, 1.79, 20.88], [2.76, 2.76, 21.03], [0.41, 4.29, 21.86], [2.92, 0.56, 22.01], [1.79, 2.92, 23.23], [4.29, 1.94, 23.38], [1.94, 0.41, 24.21], [4.14, 4.14, 24.35], [0.55, 1.8, 25.56], [2.75, 2.78, 25.72], [0.46, 4.25, 26.52], [2.89, 0.57, 26.59], [1.84, 2.81, 27.93], [4.25, 2.0, 28.05], [1.73, 0.45, 28.74], [4.1, 4.26, 29.18], [0.49, 6.71, 7.03], [2.88, 7.5, 7.06], [0.42, 9.04, 7.75], [2.85, 5.18, 7.91], [1.84, 7.62, 9.24], [4.28, 6.64, 9.25], [1.95, 5.13, 10.12], [4.15, 8.85, 10.26], [0.55, 6.49, 11.48], [2.77, 7.47, 11.63], [0.41, 8.99, 12.45], [2.92, 5.27, 12.6], [1.79, 7.62, 13.83], [4.29, 6.64, 13.98], [1.94, 5.11, 14.8], [4.14, 8.84, 14.96], [0.56, 6.49, 16.18], [2.76, 7.46, 16.33], [0.41, 8.99, 17.15], [2.92, 5.27, 17.31], [1.79, 7.62, 18.53], [4.29, 6.64, 18.68], [1.94, 5.11, 19.5], [4.14, 8.84, 19.66], [0.56, 6.49, 20.88], [2.76, 7.46, 21.03], [0.41, 8.99, 21.86], [2.92, 5.27, 22.01], [1.79, 7.62, 23.23], [4.29, 6.64, 23.38], [1.94, 5.12, 24.21], [4.15, 8.83, 24.33], [0.56, 6.47, 25.56], [2.77, 7.47, 25.73], [0.46, 8.97, 26.51], [2.92, 5.24, 26.67], [1.78, 7.55, 27.91], [4.18, 6.59, 28.18], [1.79, 5.15, 28.78], [4.13, 9.01, 28.91], [5.19, 2.01, 7.03], [7.59, 2.8, 7.06], [5.12, 4.34, 7.75], [7.55, 0.48, 7.91], [6.54, 2.91, 9.24], [8.98, 1.94, 9.25], [6.65, 0.43, 10.12], [8.85, 4.15, 10.26], [5.25, 1.79, 11.48], [7.47, 2.77, 11.63], [5.11, 4.29, 12.45], [7.62, 0.56, 12.6], [6.49, 2.92, 13.83], [8.99, 1.94, 13.98], [6.64, 0.41, 14.8], [8.84, 4.14, 14.96], [5.27, 1.79, 16.18], [7.46, 2.76, 16.33], [5.11, 4.29, 17.15], [7.62, 0.56, 17.31], [6.49, 2.92, 18.53], [8.99, 1.94, 18.68], [6.64, 0.41, 19.5], [8.84, 4.14, 19.66], [5.27, 1.79, 20.88], [7.46, 2.76, 21.03], [5.11, 4.29, 21.86], [7.62, 0.56, 22.01], [6.49, 2.92, 23.23], [8.99, 1.94, 23.38], [6.64, 0.42, 24.21], [8.84, 4.14, 24.34], [5.25, 1.8, 25.57], [7.47, 2.78, 25.74], [5.13, 4.28, 26.59], [7.61, 0.57, 26.65], [6.5, 2.83, 27.96], [9.01, 1.9, 28.18], [6.43, 0.48, 28.76], [8.92, 4.19, 28.88], [5.19, 6.71, 7.03], [7.59, 7.5, 7.06], [5.12, 9.04, 7.75], [7.55, 5.18, 7.91], [6.54, 7.62, 9.24], [8.98, 6.64, 9.25], [6.65, 5.13, 10.12], [8.85, 8.85, 10.26], [5.25, 6.49, 11.48], [7.47, 7.47, 11.63], [5.11, 8.99, 12.45], [7.62, 5.27, 12.6], [6.49, 7.62, 13.83], [8.99, 6.64, 13.98], [6.64, 5.11, 14.8], [8.84, 8.84, 14.96], [5.27, 6.49, 16.18], [7.46, 7.46, 16.33], [5.11, 8.99, 17.15], [7.62, 5.27, 17.31], [6.49, 7.62, 18.53], [8.99, 6.64, 18.68], [6.64, 5.11, 19.5], [8.84, 8.84, 19.66], [5.27, 6.49, 20.88], [7.46, 7.46, 21.03], [5.11, 8.99, 21.86], [7.62, 5.27, 22.01], [6.49, 7.62, 23.23], [8.99, 6.64, 23.38], [6.63, 5.12, 24.21], [8.84, 8.84, 24.34], [5.25, 6.49, 25.58], [7.46, 7.48, 25.73], [5.13, 8.99, 26.54], [7.62, 5.27, 26.66], [6.45, 7.54, 27.95], [8.98, 6.59, 28.21], [6.49, 5.16, 28.77], [8.78, 8.9, 28.98], [0.83, 2.22, 40.41], [1.77, 5.05, 41.01], [1.76, 5.09, 37.92], [0.82, 2.27, 37.56], [0.83, 2.4, 34.69], [1.77, 5.15, 34.84], [1.73, 5.07, 31.75], [0.84, 2.26, 31.77], [2.71, 7.86, 40.41], [3.65, 1.28, 41.01], [3.64, 1.33, 37.92], [2.7, 7.92, 37.56], [2.69, 7.9, 34.71], [3.62, 1.35, 34.6], [3.68, 1.38, 30.93], [2.76, 7.9, 31.8], [6.47, 0.34, 40.41], [7.41, 3.16, 41.01], [7.4, 3.21, 37.92], [6.46, 0.39, 37.56], [6.45, 0.43, 34.79], [7.37, 3.27, 34.61], [7.47, 3.35, 30.92], [6.47, 0.53, 31.92], [8.35, 5.98, 40.41], [9.29, 8.81, 41.01], [9.28, 8.85, 37.92], [8.34, 6.04, 37.56], [8.41, 6.06, 34.73], [9.29, 8.93, 34.64], [-0.09, 8.9, 31.33], [8.29, 6.14, 31.84], [4.59, 4.1, 40.41], [5.53, 6.93, 41.01], [5.52, 6.97, 37.92], [4.58, 4.16, 37.56], [4.5, 4.19, 34.67], [5.54, 6.99, 34.64], [5.57, 7.13, 30.76], [4.63, 4.26, 31.68]], "largest_force_eV_per_A": 0.019}, "notes_on_the_results": {"warnings": ["Alone, the slab of RuSi has states deep in its gap, as a face that isn't fully reconstructed does. Its bare levels, the dipole and the work may therefore be far from a real surface's, and so may the line-up where the crystals hardly bond.", "The Fermi level has reached r²SCAN's own valence band, whose carriers hold it back, so the barriers are less sure. The edges are read just behind the relaxed atoms."]}, "run_times": ["structure search with the learned potential PET-MAD and D3 (200 atoms): 400 s on 16 vCPUs (AMD EPYC).", "r²SCAN+rVV10 potentials and edges of a bulk crystal in our DFT code (8 atoms): 6 s on 16 vCPUs (AMD EPYC).", "HSE06 band edges of a bulk crystal in our DFT code (8 atoms): 9 s on 16 vCPUs (AMD EPYC).", "r²SCAN+rVV10 relaxation of a slab in our DFT code, 3 runs (40 to 200 atoms): 30 to 1,003 s each on 16 vCPUs (AMD EPYC).", "r²SCAN+rVV10 single point of a slab in our DFT code (200 atoms): 300 s on 60 vCPUs (Intel Xeon).", "r²SCAN+rVV10 single point of a slab in our DFT code, 2 runs (40 to 160 atoms): 26 to 159 s each on 16 vCPUs (AMD EPYC)."]}